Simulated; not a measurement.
{"property": "structure and energy of a dislocation's core", "host": "GaN", "host_structure": "wurtzite", "dislocation": "basal 90° Shockley partial", "burgers_vector": "1/3⟨1-100⟩, 1.84 Å long", "line": "⟨11-20⟩", "glide_plane": "(0001)", "form": "Ga core: a bonding that the learned potential proposed, split or spread over 5 Å; N core: a bonding that the learned potential proposed", "series": "The basal 90° Shockley partial by host and by form, and the dislocations of GaN.", "cell": "A periodic cell of 288 atoms, 6.4 Å long along the line, has two straight dislocations of opposite sign, joined by a ribbon of I2 stacking fault. Each lies 15 Å from the nearest other, and the cell was strained to cancel its mean stress, except along the line. The two cores are chemically unlike, and can carry opposite charges, which shifts each one's electrostatic potential.", "method": "Plane-wave PAW DFT, at 0 K, with no vibrations or spin–orbit coupling. Every run has a cutoff of 330 eV (the middle of its fade, and below the program's default for many elements) and Gaussian smearing of 0.01 eV. r²SCAN relaxed the structures, at its own lattice. The values in HSE06 and a dielectric-dependent r²SCAN hybrid (18.4% exact exchange, which is 1/ε∞ in r²SCAN) are single points on those. Each supercell's energy follows the DFT code's search for lower electronic states, magnetic ones included. Forces are under 0.005 eV/Å on a 1×1×2 k-mesh that is shifted by a quarter step. The final energies and bands are on Γ-centred meshes, of 1×1×6 in r²SCAN, and 1×1×4 in HSE06 and the dielectric-dependent r²SCAN hybrid.", "search": "Classical potentials, fitted to other crystals of this sort or to this one, relaxed 704 starts from elasticity, some after heating. DFT relaxed 3 of their low or well-known forms. The learned potential PET-MAD then relaxed 480 random leaps from the lowest, and DFT relaxed 6 of its other forms. Only neutral, stoichiometric cells of this period were tried.", "definition": "Energies are for each Å of one dislocation, as the mean of the two. The excess is over the same atoms in the perfect crystal, and depends on this cell. The core's energy is that less the array's anisotropic elastic energy and the fault's, such that a lone dipole of width d along x has 2 E_core + 2 K ln(d/b) + γd. So it depends on the choice of b as the core's radius. The excess volume is the cell's over the crystal's for the same atoms, at the crystal's length along the line. Forms are compared by the core's energy, with r²SCAN's elastic and fault energies in every method.", "known_errors": "This kind of calculation missed its check against measurements. Only 4 of 11 HSE06 level depths were within a factor of 1.5 (median error 61%), and those of partials in CdTe, ZnSe and GaN, which charge each other in these cells, were 680–850% too deep. r²SCAN matched 9 of 11 imaged forms, no better than guessing, missing AlN's edge and GaN's mixed core. Two spacings in CdTe were 1% and 11% too wide. Energies and bond lengths are unchecked. For the lowest forms of 12 partials and Lomer dislocations, a cell with 1.8 times the atoms changed the core's energy by 0.005 eV/Å (2%) on average, and the array's HSE06 gap by 0.05 eV (5%). Split and metallic cores can change several times as much. In 19 random cases, twice as many leaps from another seed found a lower form twice, by up to 0.015 eV/Å (4%), and once missed the first search's, by 0.07 eV/Å (12%). In 58 tests of r²SCAN, PBEsol and RPBE on small cells, these settings gave forces within 0.5% of those at 600 eV with the default cores.", "doubts": ["Some of these results are doubtful; see the notes after them."], "excess_energy_eV_per_ang": {"r²SCAN": 1.238, "HSE06": 1.289, "dielectric-dependent r²SCAN hybrid": 1.305}, "agreement": "They span 0.067 eV/Å, or 5% of their mean size.", "in_r²SCAN": {"core_energy_eV_per_ang": 0.689, "elastic_energy_eV_per_ang": 0.524, "prefactor_K_eV_per_ang": 0.258, "fault_energy_mJ_per_m2": 52, "excess_volume_ang3_per_ang": 0.9, "crystal": {"lattice_ang": {"a": 3.184, "c": 5.184}, "stiffness_GPa": {"C11": 364, "C12": 133, "C13": 95, "C33": 401, "C44": 98}}}, "forms": {"energy_over_r²SCAN's_lowest_form_eV_per_ang": {"Ga core: a bonding that the learned potential proposed, split or spread over 5 Å; N core: a bonding that the learned potential proposed": {"r²SCAN": 0.0, "HSE06": 0.0, "dielectric-dependent r²SCAN hybrid": 0.0}, "Ga core: another bonding, which relaxed from the start 'glide set, unreconstructed'; N core: glide set, unreconstructed": {"r²SCAN": 0.011, "HSE06": 0.017, "dielectric-dependent r²SCAN hybrid": 0.018}, "Ga core: another bonding, which relaxed from the start 'glide set, with the double-period reconstruction', split or spread over 5 Å; N core: another bonding, which relaxed from the start 'glide set, with the double-period reconstruction'": {"r²SCAN": 0.051, "HSE06": 0.028, "dielectric-dependent r²SCAN hybrid": 0.054}}, "agreement": "No method puts another form more than 0.005 eV/Å below r²SCAN's lowest.", "starts_that_gave_no_form_of_their_own": {"glide set, with the single-period reconstruction": "It became like the form: Ga core: another bonding, which relaxed from the start 'glide set, unreconstructed'; N core: glide set, unreconstructed."}}, "Kohn_Sham_levels": {"about": "In eV above the perfect crystal's valence edge, as the potential at the atoms farthest from the cores places it, and at the mesh's k-points. They include the shifts from the array's strain and its fault. Where has_gap is false, bands overlap or are partly filled. bands has up to four filled and four empty ones that reach into the gap (in a magnetic cell each is one spin's), each as its lowest and highest level, its filling, and at its end nearest mid-gap its shares within 2.3 bonds of the Ga core and the N core (where an even spread gives 0.11).", "r²SCAN": {"crystal's_gap": 2.37, "highest_filled_level": 0.7, "lowest_empty_level": 1.9, "has_gap": true, "sum_of_the_moments'_sizes_muB": 1.98}, "HSE06": {"crystal's_gap": 3.21, "highest_filled_level": 0.83, "lowest_empty_level": 2.78, "has_gap": true, "sum_of_the_moments'_sizes_muB": 1.99, "bands": [[0.36, 0.64, 1.0, 0.01, 0.77], [0.5, 0.67, 1.0, 0.62, 0.25], [0.63, 0.69, 1.0, 0.03, 0.66], [0.7, 0.83, 1.0, 0.02, 0.73], [2.78, 2.94, 0.0, 0.55, 0.06], [2.78, 3.09, 0.0, 0.58, 0.02], [2.81, 3.01, 0.0, 0.0, 0.98], [2.94, 3.1, 0.0, 0.03, 0.82]]}, "dielectric-dependent r²SCAN hybrid": {"crystal's_gap": 3.7, "highest_filled_level": 0.82, "lowest_empty_level": 3.26, "has_gap": true, "sum_of_the_moments'_sizes_muB": 2.02}}, "structure_in_r²SCAN": {"about": "z is along the line, and y normal to (0001). The atoms nearest to a core are given as element, x, y and z in Å from its middle, and Löwdin charge in e (less the cell's mean). Atoms count as bonded within 1.2 times the crystal's bond, and like ones that share no unlike neighbour within 1.22 times their covalent radii's sum and 1.4 bonds (1.5 if both lack a neighbour). A core is named after the element of most of its oddly bonded atoms.", "cell_ang": [[17.41, -15.62, 0.0], [15.65, 15.62, 0.0], [0.0, 0.0, 6.37]], "Ga core": {"period_ang": 6.37, "in_6.37_ang_of_line": {"rings_of_3_4_5_or_7_atoms": {"4": 1, "5": 4, "7": 6}, "atoms_without_their_four_usual_neighbours": {"Ga bonded to 1 Ga and 3 N": 2, "Ga bonded to 2 Ga and 3 N": 1, "Ga bonded to 3 N": 1}}, "shortest_and_longest_bonds_ang": {"Ga–N": [1.86, 2.12], "Ga–Ga": [2.62, 2.62]}, "least_and_greatest_bond_angle_deg": [65, 144], "least_and_greatest_Voronoi_volume_percent_over_the_crystal's": [-3.7, 20.4], "electron's_potential_energy_around_it_over_the_far_atoms'_eV": -0.33, "atoms": ["N 0.10 -0.69 4.76 -0.83", "Ga -0.90 0.18 6.17 0.69", "Ga -0.90 0.18 3.36 0.69", "N -1.16 -0.58 1.58 -0.80", "Ga 1.86 0.05 4.76 0.82", "Ga 2.08 0.19 1.58 0.84", "N -0.69 2.07 6.34 -0.84", "N -0.69 2.08 3.19 -0.84", "Ga -0.56 -2.58 4.76 0.83", "Ga -0.78 -2.56 1.58 0.83", "N 2.62 -0.64 3.15 -0.82", "N 2.62 -0.64 0.01 -0.82", "N 2.00 1.99 4.76 -0.84", "N 1.98 2.05 1.58 -0.83", "Ga 1.12 2.70 3.19 0.84", "Ga 1.12 2.70 6.33 0.84", "Ga -3.11 0.16 4.76 0.47", "Ga -1.56 2.71 1.58 0.84", "N 0.30 -3.17 0.04 -0.82", "Ga -3.18 0.06 1.58 0.82", "N 0.30 -3.17 3.12 -0.82", "Ga -1.61 2.76 4.76 0.84", "Ga 2.22 -2.60 3.15 0.84", "Ga 2.22 -2.60 0.01 0.84"]}, "N core": {"period_ang": 6.37, "in_6.37_ang_of_line": {"rings_of_3_4_5_or_7_atoms": {}, "atoms_without_their_four_usual_neighbours": {"N bonded to 3 Ga": 4}}, "shortest_and_longest_bonds_ang": {"Ga–N": [1.86, 2.02]}, "least_and_greatest_bond_angle_deg": [96, 127], "least_and_greatest_Voronoi_volume_percent_over_the_crystal's": [-6.5, 10.9], "electron's_potential_energy_around_it_over_the_far_atoms'_eV": 0.37, "atoms": ["N 0.19 -0.11 4.76 -0.62", "N 0.19 -0.11 1.58 -0.62", "Ga -0.31 0.72 6.35 0.86", "Ga 0.69 0.73 3.17 0.87", "Ga 0.16 -2.00 4.76 0.86", "Ga 0.16 -2.00 1.58 0.86", "N -2.22 0.07 6.35 -0.83", "N -2.26 -0.02 3.17 -0.81", "N 2.60 0.08 3.17 -0.84", "N 2.64 0.01 6.35 -0.82", "N 0.13 2.64 6.35 -0.82", "N 0.28 2.66 3.17 -0.82", "N 1.03 -2.63 3.17 -0.85", "N 1.03 -2.64 6.35 -0.85", "Ga -2.98 0.72 4.73 0.82", "Ga -2.98 0.72 1.61 0.82", "Ga -2.46 -1.87 6.35 0.85", "N -1.66 -2.61 1.57 -0.85", "N -1.66 -2.61 4.77 -0.84", "Ga -2.47 -1.89 3.17 0.84", "Ga 2.78 -1.86 3.17 0.85", "Ga 2.79 -1.87 6.35 0.84", "Ga -0.76 3.27 4.73 0.83", "Ga -0.76 3.27 1.60 0.83", "Ga 3.38 0.72 4.79 0.84", "Ga 3.38 0.72 1.55 0.84"]}}, "notes_on_the_results": {"doubts": ["A core is split or spread over 5 Å, so its parts lie nearer to the other dislocation than its middle does, and its energy depends on this cell more than a compact one's."]}, "run_times": ["r²SCAN relaxations of a clean dipole's atoms and cell, in the DFT code, 7 runs (288 atoms): 504 to 2,835 s each on 16 vCPUs (AMD EPYC).", "r²SCAN single point of a clean dipole, with a search for lower electronic states, in the DFT code (288 atoms): 520 s on 16 vCPUs (AMD EPYC).", "HSE06 single point of a clean dipole, with a search for lower electronic states, in the DFT code (288 atoms): 37 s on one H200.", "dielectric-dependent r²SCAN hybrid single point of a clean dipole, with a search for lower electronic states, in the DFT code (288 atoms): 52 s on one H200.", "r²SCAN relaxations of the stacking fault alone, in the DFT code (12 atoms): 35 s on 8 vCPUs (AMD EPYC).", "a search for other forms of the cores, with the learned potential PET-MAD, 3 runs (288 atoms): 437 to 536 s each on 16 vCPUs (Intel Xeon).", "r²SCAN single point of the perfect supercell, with a search for lower electronic states, in the DFT code (288 atoms): 204 s on 16 vCPUs (AMD EPYC).", "HSE06 single point of the perfect supercell, with a search for lower electronic states, in the DFT code (288 atoms): 27 s on one H200.", "dielectric-dependent r²SCAN hybrid single point of the perfect supercell, with a search for lower electronic states, in the DFT code (288 atoms): 42 s on one H200."]}